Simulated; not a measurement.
{"series": "The (110) films of CoAl (CsCl type), with N on the upper face", "what_changes": "the thickness", "about": "These values are gathered from the members' own records, and the series may have further members that aren't given here. A pair of members is compared in the methods that have both. The methods disagree on it if two put it in opposite orders, each by more than any stated margin, and it's otherwise too close to tell if one is within that margin. Signs are counted likewise. A percentage is null where the mean size is within the margin. Agreement between methods doesn't show that they're right.", "quantities": [{"quantity": "the ballistic conductance per area along [001], in 1/(fΩ m²)", "methods_and_checks": ["Plane-wave DFT in VASP, for perfect, free-standing cuts through the crystal, relaxed in PBEsol, and scaled to each other method's lattice. The cover has one atom in each repeat of the bare film, or 8.9 per nm². It's perfectly ordered, so it changes the bands but scatters nothing. Its atoms lie 2.8 Å apart, in rows that are 4.0 Å apart and run at 0° to [001] and 90° to [1-10]. Sizes are nominal. The ballistic conductance counts the open channels at 300 K, and isn't a resistivity. It hasn't been checked against measurements."], "members": [{"member": "0.80 nm, of Al4Co4N", "note": "In PBEsol the cover is unstable to its molecules at this coverage.", "PBEsol": 0.552, "r²SCAN": 0.562, "RPBE": 0.527}, {"member": "1.20 nm, of Al6Co6N", "note": "In PBEsol the cover is unstable to its molecules at this coverage.", "PBEsol": 0.495, "r²SCAN": 0.445, "RPBE": 0.469}], "agreement": {"margin": 0.01, "all methods": {"on_each_member's_sign": {"agree": 2, "disagree": 0}, "on_each_pair's_order": {"agree": 1, "disagree": 0}}, "r²SCAN against PBEsol": {"on_each_member's_sign": {"agree": 2, "disagree": 0}, "on_each_pair's_order": {"agree": 1, "disagree": 0}, "mean_difference": -0.02, "mean_absolute_difference_as_percent_of_the_mean_size": 5.7, "mean_absolute_difference_in_changes_between_members_as_percent_of_their_mean_size": 105.3}, "RPBE against PBEsol": {"on_each_member's_sign": {"agree": 2, "disagree": 0}, "on_each_pair's_order": {"agree": 1, "disagree": 0}, "mean_difference": -0.0255, "mean_absolute_difference_as_percent_of_the_mean_size": 4.9, "mean_absolute_difference_in_changes_between_members_as_percent_of_their_mean_size": 1.8}}}, {"quantity": "the ballistic conductance per area along [1-10], in 1/(fΩ m²)", "methods_and_checks": ["Plane-wave DFT in VASP, for perfect, free-standing cuts through the crystal, relaxed in PBEsol, and scaled to each other method's lattice. The cover has one atom in each repeat of the bare film, or 8.9 per nm². It's perfectly ordered, so it changes the bands but scatters nothing. Its atoms lie 2.8 Å apart, in rows that are 4.0 Å apart and run at 0° to [001] and 90° to [1-10]. Sizes are nominal. The ballistic conductance counts the open channels at 300 K, and isn't a resistivity. It hasn't been checked against measurements."], "members": [{"member": "0.80 nm, of Al4Co4N", "note": "In PBEsol the cover is unstable to its molecules at this coverage.", "PBEsol": 0.444, "r²SCAN": 0.423, "RPBE": 0.423}, {"member": "1.20 nm, of Al6Co6N", "note": "In PBEsol the cover is unstable to its molecules at this coverage.", "PBEsol": 0.283, "r²SCAN": 0.272, "RPBE": 0.276}], "agreement": {"margin": 0.01, "all methods": {"on_each_member's_sign": {"agree": 2, "disagree": 0}, "on_each_pair's_order": {"agree": 1, "disagree": 0}}, "r²SCAN against PBEsol": {"on_each_member's_sign": {"agree": 2, "disagree": 0}, "on_each_pair's_order": {"agree": 1, "disagree": 0}, "mean_difference": -0.016, "mean_absolute_difference_as_percent_of_the_mean_size": 4.4, "mean_absolute_difference_in_changes_between_members_as_percent_of_their_mean_size": 6.2}, "RPBE against PBEsol": {"on_each_member's_sign": {"agree": 2, "disagree": 0}, "on_each_pair's_order": {"agree": 1, "disagree": 0}, "mean_difference": -0.014, "mean_absolute_difference_as_percent_of_the_mean_size": 3.9, "mean_absolute_difference_in_changes_between_members_as_percent_of_their_mean_size": 8.7}}}, {"quantity": "the adsorption energy over half a molecule, in eV", "methods_and_checks": ["Plane-wave DFT in VASP, for perfect, free-standing cuts through the crystal, relaxed in PBEsol, and scaled to each other method's lattice. The cover has one atom in each repeat of the bare film, or 8.9 per nm². It's perfectly ordered, so it changes the bands but scatters nothing. Its atoms lie 2.8 Å apart, in rows that are 4.0 Å apart and run at 0° to [001] and 90° to [1-10]. Sizes are nominal. The ballistic conductance counts the open channels at 300 K, and isn't a resistivity. It hasn't been checked against measurements."], "members": [{"member": "0.80 nm, of Al4Co4N", "note": "In PBEsol the cover is unstable to its molecules at this coverage.", "PBEsol": 0.01, "r²SCAN": 0.22, "RPBE": 0.54}, {"member": "1.20 nm, of Al6Co6N", "note": "In PBEsol the cover is unstable to its molecules at this coverage.", "PBEsol": 0.06, "r²SCAN": 0.25, "RPBE": 0.57}], "agreement": {"margin": 0.03, "all methods": {"on_each_member's_sign": {"agree": 1, "disagree": 0, "too_close_to_tell": 1}, "on_each_pair's_order": {"agree": 0, "disagree": 0, "too_close_to_tell": 1}}, "r²SCAN against PBEsol": {"on_each_member's_sign": {"agree": 1, "disagree": 0, "too_close_to_tell": 1}, "on_each_pair's_order": {"agree": 0, "disagree": 0, "too_close_to_tell": 1}, "mean_difference": 0.2, "mean_absolute_difference_as_percent_of_the_mean_size": 571.4, "mean_absolute_difference_in_changes_between_members_as_percent_of_their_mean_size": 40.0}, "RPBE against PBEsol": {"on_each_member's_sign": {"agree": 1, "disagree": 0, "too_close_to_tell": 1}, "on_each_pair's_order": {"agree": 0, "disagree": 0, "too_close_to_tell": 1}, "mean_difference": 0.52, "mean_absolute_difference_as_percent_of_the_mean_size": 1485.7, "mean_absolute_difference_in_changes_between_members_as_percent_of_their_mean_size": 40.0}}}]}